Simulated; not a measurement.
{"reaction": "IrCl3 + Si2H6 → Ir(SiH3)2Cl3", "what": "Oxidative addition in the gas: the metal inserts into the Si–SiH3 bond of Si2H6.", "about": "One reaction of two uncharged molecules in the gas. The first is a precursor for atomic layer or chemical vapour deposition, a fragment of one or the product of its earlier exchanges, and the other a co-reactant, etchant, by-product or radical that it may meet. Such reactions run where doses overlap, and are only analogues of those on a surface. The reaction was listed by rule, so the same pair may react faster in another way, and its molecules may never have been made. Each is taken as a monomer, though some, such as BH3 and many of Al's, dimerise. Formulas show which atoms are joined, and no multiple bonds.", "method": {"program": "PySCF 2.15.1, in Gaussian basis sets with density fitting. Elements beyond Kr have scalar-relativistic core potentials, and lighter ones no relativity.", "search": "The learned potential OrbMol-v2 searched each molecule's shapes, conformers and spins. It sought the path from random guesses with the bonds half made, and by drawing the free molecules together, and followed each saddle down on both sides. Isomers of one complex are taken to interconvert freely.", "structures": "The lowest few forms of each molecule and the lowest path's saddles were relaxed in ωB97X-D3(BJ), in def2-TZVP with def2-SVP on C and H. So were that path's intermediates, and the reactants' complex and the deepest one where the potential binds them by over 34 kJ/mol, in one whole spin. That functional also gave the harmonic vibrations (by finite differences), the dipoles, the Mayer bond orders and the Hirshfeld charges, whose free atoms are spherical, spin-restricted Hartree–Fock ones.", "energies": "Single points on those structures in def2-TZVPD, with no counterpoise correction. ωB97M-V is the main method, and each molecule has the spin that is lowest in it. Open shells are unrestricted, and so is a singlet saddle, pair's complex or molecule with a partly filled d shell, where ωB97X-D3(BJ) finds that lower. Those states were tested for stability only in that functional, from which the others start. The d⁰ molecules of Cr, Ru and Os were tested too, unless a doubt says otherwise, but are taken as open shells only where all four functionals prefer that by 8 kJ/mol or more, since exact exchange favours it. Other singlet molecules are restricted and untested. r²SCAN has no exact exchange, and usually puts barriers too low. Spin–orbit coupling is left out, but for the levels of free O, OH and halogen atoms, which are from separate first-order PBE0 runs in our DFT code.", "CCSD(T)": "On restricted Hartree–Fock orbitals with a frozen core, in def2-TZVPP, plus MP2's change on going to def2-QZVPP. It isn't extrapolated to a complete basis. Transition metals' outer s and p shells, and the d shells of Ga to Br and In to I, are correlated in these valence bases with no counterpoise correction, which overbinds their saddles and complexes (by up to 26 kJ/mol, or 39%, in a few tests in MP2).", "thermal_terms": "Ideal gases at 1 bar, of rigid rotors with unscaled harmonic vibrations, each in one conformer. The entropy of modes under about 100 cm⁻¹ is damped by Grimme's formula. All the methods share these terms.", "rates": "Transition-state theory from the free reactants over each saddle, with Eckart's tunnelling. That is in series with their meeting, as hard spheres 5 Å across, and with the products' parting, by detailed balance with such a meeting (or for a single product, with its falling apart at kT/h). They're forward rates, in the limit of high pressure, with any complex in a steady state. An error of 10 kJ/mol changes one eightfold at 300 °C. The shared entropies' error can be tenfold too, and isn't in the spread."}, "known_errors": ["Against measurements on small molecules, ωB97M-V missed three of our five marks. Its reaction enthalpies are off by 7 kJ/mol on average (8%) in 27 cases with no transition metal, which passed, and by 20 (24%) in 14 with one, which missed. Its 16 rates of abstraction are off threefold on average, which passed. Its 12 other rates are off twentyfold, and their changes between like cases by 106%, which missed. The worst are its only two of transition metals: Ti(NMe2)4 with NH3 is ten million times too slow, for no known reason, and Fe(CO)4 with H2, which changes spin, 20,000 times too fast. Its 20 activation energies are off by 7 kJ/mol (42%), which missed. In that order CCSD(T), which lacks that Ti case, is off by 6%, 16%, elevenfold, eightfold and 21%. Four more cases have no calculated rate. Nearly all the rates are of silanes and germanes, and none is of Mo, W, Ru, Rh or Ir, nor of an exchange between centres, a silylation, an addition to an oxo or a transfer of O.", "In 47 random cases with a rate, most of them small, a separate search from other random starts gave one over ten times higher in 1 (2%), by 300,000 times, and over ten times lower in 2.", "DFT refines only the potential's lowest saddle for a stage, unless that fails. "], "molecules": {"IrCl3": {"spin": "triplet", "other_spins_over_it_kJ_mol": {"singlet": {"ωB97M-V": 14.1, "PW6B95-D3(BJ)": 18.3, "PBE0-D3(BJ)": 24.4, "r²SCAN-D4": 32.8}}, "charges_e": ["Ir +0.28"], "dipole_D": 1.08, "symmetry_number": 2}, "Si2H6": {"spin": "singlet", "reacting_bonds": ["Si–Si 2.33 Å, order 0.95"], "charges_e": ["Si +0.20"], "dipole_D": 0.0, "symmetry_number": 6}, "Ir(SiH3)2Cl3": {"spin": "singlet", "other_spins_over_it_kJ_mol": {"triplet": {"ωB97M-V": 31.3, "PW6B95-D3(BJ)": 28.4, "PBE0-D3(BJ)": 18.7, "r²SCAN-D4": 7.1}}, "reacting_bonds": ["Ir–Si 2.41 Å, order 0.77", "Ir–Si 2.35 Å, order 0.89"], "charges_e": ["Ir +0.18"], "dipole_D": 1.92, "symmetry_number": 1}}, "the_parted_bond_in_the_product": "Si–Si 2.97 Å, order 0.15", "reaction_enthalpy_at_298_K_kJ_mol": {"ωB97M-V": -175.3, "PW6B95-D3(BJ)": -172.0, "PBE0-D3(BJ)": -165.3, "r²SCAN-D4": -157.3, "CCSD(T)": -178.9, "range": "21.6 kJ/mol, 13% of their mean size", "signs": "agree"}, "of_which_zero_point_kJ_mol": 12.5, "reaction_entropy_at_298_K_J_mol_K": -182.3, "ωB97M-V_reaction_free_energy_at_1_bar_kJ_mol": {"100 °C": -106.9, "200 °C": -88.4, "300 °C": -70.0, "400 °C": -51.8}, "paths": [{"whole_spin": "singlet", "tries": 64, "path": "The lowest found, which DFT didn't confirm whole, so it has no rate. A lower one may exist.", "stages": [{"no_saddle_in_DFT": "The potential has one between the reactants' complex and the product. DFT converged no saddle from it.", "electronic_energy_of_the_potentials_saddle_over_the_free_reactants_kJ_mol": {"ωB97M-V": -101.8, "PW6B95-D3(BJ)": -102.6, "PBE0-D3(BJ)": -106.6, "r²SCAN-D4": -104.3, "range": "4.8 kJ/mol, 5% of their mean size", "signs": "agree"}}]}, {"whole_spin": "triplet", "tries": 192, "path": "The lowest found. A lower one may exist.", "stages": [{"saddle_between": "the reactants' complex and the product, by descents in DFT", "imaginary_mode_cm-1": "281i", "enthalpy_over_the_free_reactants_at_298_K_kJ_mol": {"ωB97M-V": -117.9, "PW6B95-D3(BJ)": -122.9, "PBE0-D3(BJ)": -130.9, "r²SCAN-D4": -135.9, "CCSD(T)": -113.9, "range": "22.0 kJ/mol, 18% of their mean size", "signs": "agree"}, "of_which_zero_point_kJ_mol": 3.6, "entropy_at_298_K_J_mol_K": -177.5, "parting": ["Si–Si 2.57 Å, order 0.54"], "forming": ["Ir–Si 2.35 Å, order 0.63", "Ir–Si 2.42 Å, order 0.68"], "other_bonds_between_the_two": ["Ir–H 1.96 Å, order 0.24"], "charge_on_the_first_reactants_atoms_e": -0.28, "spin_on_them": 1.66, "structure_Å": "Ir 0.00 0.00 0.00; Cl 0.55 0.48 2.15; Cl -2.20 0.43 0.30; Cl 2.00 -0.95 -0.47; Si -0.36 0.20 -2.31; H -1.63 0.71 -2.86; H -0.64 -1.11 -1.48; H 0.71 -0.05 -3.29; Si 0.54 2.17 -0.92; H 1.98 2.33 -0.63; H -0.35 3.09 -0.20; H 0.37 2.48 -2.38"}], "lowest_complexes_found": [{"what": "the reactants' complex", "enthalpy_over_the_free_reactants_at_298_K_kJ_mol": {"ωB97M-V": -124.6, "PW6B95-D3(BJ)": -128.6, "PBE0-D3(BJ)": -138.5, "r²SCAN-D4": -141.6, "range": "17.0 kJ/mol, 13% of their mean size", "signs": "agree"}, "entropy_at_298_K_J_mol_K": -172.1, "parting": ["Si–Si 2.45 Å, order 0.72"], "forming": ["Ir–Si 2.62 Å, order 0.41", "Ir–Si 2.31 Å, order 0.68"], "other_bonds_between_the_two": ["Ir–H 1.72 Å, order 0.42"], "charge_on_the_first_reactants_atoms_e": -0.31, "spin_on_them": 1.63}]}], "rates": {"whole_spin": "triplet", "°C": [100, 200, 300, 400], "log10_rate_constant_cm3_per_molecule_and_s": {"ωB97M-V": [-9.5, -9.5, -9.4, -9.4], "PW6B95-D3(BJ)": [-9.5, -9.5, -9.4, -9.4], "PBE0-D3(BJ)": [-9.5, -9.5, -9.4, -9.4], "r²SCAN-D4": [-9.5, -9.5, -9.4, -9.4], "CCSD(T)": [-9.5, -9.5, -9.4, -9.4], "range": [0.0, 0.0, 0.0, 0.0]}, "ωB97M-V_log10_chance_per_collision": [0.0, 0.0, 0.0, 0.0], "ωB97M-V_limited_at_300_°C_by": "the reactants' meeting, so this is only a ceiling, and the need to line up can make the real rate far lower", "ωB97M-V_tunnelling_factor_at_the_highest_saddle": [1.0, 1.0, 1.0, 1.0]}, "doubts": ["A single product has to lose its energy in collisions, so at a reactor's low pressure the rate can be far lower, or the product may fall apart in another way.", "An open 5d shell has strong spin–orbit coupling, which is left out, and can move these energies by tens of kJ/mol.", "Some of these results are doubtful; see the notes after them."], "notes_on_the_results": {"doubts": ["In ωB97X-D3(BJ) Ir(SiH3)2Cl3 has a singlet form at least 153 kJ/mol lower, in which a new Cl–Si bond has formed, so it may not last.", "The rate is the triplet path's, which the products in their lowest spins can reach only by a change of spin. That crossing wasn't calculated, and can make it far slower, unless they can first form in that spin at little cost.", "Its highest saddle lies below the free reactants in electronic energy, where transition-state theory overstates the rate. No barrier was sought on the way into the complex before it."]}, "run_times": ["search over shapes, conformers and spins, with the learned potential OrbMol-v2, 3 runs (4 to 12 atoms): 16 to 52 s each on 4 vCPUs (Intel Xeon).", "ωB97X-D3(BJ) relaxations and vibrations, and single points in four functionals, in PySCF, 2 runs (4 to 12 atoms): 985 to 2,136 s each on 16 vCPUs (AMD EPYC, Intel Xeon).", "ωB97X-D3(BJ) relaxations and vibrations, and single points in four functionals, in PySCF (8 atoms): 60 s on 4 vCPUs (AMD EPYC).", "ωB97X-D3(BJ) relaxations and vibrations, and single points in four functionals, in PySCF (12 atoms): 2,690 s on 8 vCPUs (AMD EPYC).", "search for a reaction's path, with the learned potential OrbMol-v2, 3 runs (12 atoms): 249 to 395 s each on 16 vCPUs (AMD EPYC).", "ωB97X-D3(BJ) saddle search and vibrations, and single points in four functionals, in PySCF, 2 runs (12 atoms): 3,801 to 6,369 s each on 8 vCPUs (Intel Xeon).", "ωB97X-D3(BJ) relaxation of a complex, its vibrations, and single points in four functionals, in PySCF (12 atoms): 2,065 s on 8 vCPUs (Intel Xeon).", "CCSD(T) in a triple-zeta basis, and MP2 in that and a quadruple-zeta one, in PySCF (12 atoms): 10,801 s on 32 vCPUs (AMD EPYC).", "CCSD(T) in a triple-zeta basis, and MP2 in that and a quadruple-zeta one, in PySCF (4 atoms): 628 s on 8 vCPUs (AMD EPYC).", "CCSD(T) in a triple-zeta basis, and MP2 in that and a quadruple-zeta one, in PySCF (8 atoms): 59 s on 4 vCPUs (AMD EPYC).", "CCSD(T) in a triple-zeta basis, and MP2 in that and a quadruple-zeta one, in PySCF (12 atoms): 2,570 s on 16 vCPUs (Intel Xeon)."]}